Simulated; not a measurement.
{"property": "ideal tensile strength", "host": "TaN", "host_structure": "ε-phase", "load": "tension along [1 0 -1 0]", "series": ["Ideal strengths of ε-phase TaN", "The ideal strength of ε-phase crystals in tension along [1 0 -1 0]"], "definition": "The crystal is stretched along [1 0 -1 0], which is z, with its atoms and the other five stresses relaxed. The x axis is along [-1 2 -1 0]. The ideal strength is the first peak of the true stress against the engineering strain, along a path that keeps the cell's periodicity and the symmetry that the load leaves. It is an upper bound for a crystal with no defects, and real ones usually fail far below it.", "method": "r²SCAN, PBEsol and RPBE each relaxed the crystal and followed its own path, in VASP 6.6.1 (a patched build), in a cell of 6 atoms with 1,944 k-points and Methfessel–Paxton smearing of 0.2 eV. All values are from plane waves to 600 eV and the PAW datasets Ta_sv_GW and N_GW_new. Stresses were corrected for the basis's Pulay stress. An optimiser of ours relaxed whatever the load's symmetry leaves free, until what was left should change the stress by about 1% or 0.02 GPa, though a point, even the peak, can be some 6% high where the crystal is about to give way. The highest point was then nudged, within that symmetry, and relaxed again more tightly. A fall of under 2% or 0.12 GPa isn't counted as a peak. The peak is the highest calculated point, so its strain can be off by half a step, and its stress can be about 2% low. The runs had no spin, and at the highest stress a start from parallel moments found no lower state. r²SCAN's path was tested near its highest stress, and further back if it was unstable there. The test took the phonons by finite displacements (Phonopy), at the 4 wavevectors of a supercell of 24 atoms with 160 k-points, and long waves in every direction from the elastic constants under that stress. It misses instabilities at other wavevectors, and any that has healed by that strain. Wavevectors are in the conventional cell's reciprocal vectors. There is no spin–orbit coupling, zero-point motion or temperature.", "known_errors": "On the cases calculated so far, the main method missed its check against published measurements, most of them taken from abstracts or at second hand: the limit in tension should be at least the strength of the best whiskers, nanowires and sheets, and was 2.4 times that at the median of 31 axes. But it was over 10% below in 5, mostly fcc metals along [1 1 0], whose measurements are themselves doubtful. Over all, the order was right in 84% of the pairs whose measurements differ by over 30%. In a sample of cases, a finer k-mesh with less smearing moved most peaks by under 1%, but several metals' by up to 7%. Where a curve pauses, the mesh can also decide whether that pause counts as the first peak, and so change the value severalfold. Single points in a second code, our DFT code, on the same structures gave most peak stresses within 2%, and all over 1 GPa within 6%. A metal's first slope is less certain than its peak. ", "peak_stress_GPa": {"r2SCAN": 52.1, "PBEsol": 47.9, "RPBE": 45.7}, "agreement": "The methods span 6.4 GPa, or 13% of their mean size.", "strain_at_the_peak_percent": {"r2SCAN": 20.0, "PBEsol": 18.6, "RPBE": 20.0}, "how_the_path_ends": {"r2SCAN, PBEsol and RPBE": "The stress passes through a smooth peak."}, "earlier_instability": "In r²SCAN no tested phonon or long wave is clearly unstable at a strain of 17.5%, where the stress is 97% of its highest.", "peak_stress_over_modulus_under_this_load_r2SCAN": 0.113, "unstrained_crystal": {"space_group": "P-62m (189)", "conventional_cell_to_which_the_indices_refer": {"r2SCAN": {"a_ang": 5.201, "c_ang": 2.909, "gamma": 120.0}, "PBEsol": {"a_ang": 5.182, "c_ang": 2.896, "gamma": 120.0}, "RPBE": {"a_ang": 5.252, "c_ang": 2.936, "gamma": 120.0}}, "modulus_under_this_load_from_the_elastic_constants_r2SCAN_GPa": 461, "the_same_from_a_parabola_through_the_path's_first_three_points_r2SCAN_GPa": 466, "structure_r2SCAN": {"cell_ang": [[-2.6, 0.0, 4.504], [5.201, 0.0, 0.0], [0.0, 2.909, 0.0]], "atoms_ang": ["Ta 0.000 0.000 0.000", "Ta 2.600 1.455 1.501", "Ta 0.000 1.455 3.003", "N -1.020 0.000 1.768", "N 2.041 0.000 0.000", "N 1.580 0.000 2.737"]}}, "path_r2SCAN": {"columns": ["strain_percent", "stress_GPa", "energy_meV_per_atom", "volume_change_percent", "strain_along_x_percent", "strain_along_y_percent", "the_Ta–N_bond_that_stretches_most_ang"], "rows": ["0.0 | -0.01 | 0.0 | 0.0 | 0.0 | 0.0 | 2.041", "1.0 | 4.54 | 1.6 | 0.5 | -0.3 | -0.2 | 2.049", "2.5 | 11.0 | 9.8 | 1.3 | -0.8 | -0.4 | 2.061", "5.0 | 20.8 | 37.6 | 2.5 | -1.7 | -0.7 | 2.081", "7.5 | 29.4 | 80.9 | 3.7 | -2.6 | -1.0 | 2.102", "10.0 | 36.7 | 137.2 | 4.9 | -3.4 | -1.3 | 2.124", "12.5 | 42.6 | 203.8 | 5.9 | -4.5 | -1.4 | 2.146", "15.0 | 47.2 | 278.5 | 6.9 | -5.6 | -1.6 | 2.166", "17.5 | 50.6 | 358.7 | 7.7 | -6.8 | -1.7 | 2.185", "20.0 | 52.1 | 441.7 | 8.0 | -8.3 | -1.9 | 2.198", "22.5 | 51.8 | 523.8 | 7.8 | -10.2 | -2.0 | 2.212", "25.0 | 42.5 | 596.8 | 5.0 | -14.1 | -2.2 | 2.209"]}, "tests_of_stability_r2SCAN": {"columns": ["strain_percent", "lowest_phonon", "stiffness_of_the_softest_long_wave_GPa"], "rows": ["17.5 | 2.49 THz at q = (0.5, 0, 0) | 39.9"]}, "path_PBEsol_strain_percent_and_stress_GPa": "0.0 0.02; 1.0 4.43; 2.5 10.7; 5.0 20.2; 7.5 28.5; 10.0 35.4; 12.5 41.0; 15.0 45.2; 17.5 47.5; 18.6 47.9; 20.0 47.8; 22.5 42.1", "path_RPBE_strain_percent_and_stress_GPa": "0.0 0.0; 1.0 4.08; 2.5 9.87; 5.0 18.7; 7.5 26.2; 10.0 32.7; 12.5 37.8; 15.0 41.9; 17.5 44.6; 20.0 45.7; 22.5 44.6", "at_the_highest_stress_r2SCAN": {"space_group": "Amm2 (38)", "stresses_xx_yy_zz_yz_xz_xy_GPa_tension_positive": [-0.08, 0.02, 52.1, 0.0, 0.0, 0.0], "bonds_in_the_cell_with_their_lengths_unstrained_and_here_ang": ["2 Ta–N: 2.04 to 2.20", "4 Ta–N: 2.16 to 2.32", "4 Ta–N: 2.16 to 2.28", "1 Ta–N: 2.04 to 2.03", "4 Ta–N: 2.16 to 2.12"], "structure": {"cell_ang": [[-2.384, 0.0, 5.405], [4.768, 0.0, 0.0], [0.0, 2.855, 0.0]], "atoms_ang": ["Ta -0.104 0.000 0.000", "Ta 2.352 1.428 1.781", "Ta -0.033 1.428 3.624", "N -0.877 0.000 2.057", "N 1.924 0.000 0.000", "N 1.507 0.000 3.348"]}}, "run_times": ["r²SCAN relaxation of the crystal, in VASP (6 atoms): 400 s on 32 vCPUs (Intel Xeon).", "r²SCAN relaxations along the path, in VASP (6 atoms): 1,234 s on 32 vCPUs (AMD EPYC).", "r²SCAN single point at the peak, and a trial of moments, in VASP (6 atoms): 271 s on 32 vCPUs (AMD EPYC).", "r²SCAN phonons and stiffness of the unstrained crystal, in VASP (36 atoms): 3,948 s on 32 vCPUs (Intel Xeon).", "r²SCAN phonons and stiffness of the strained crystal, in VASP (24 atoms): 6,680 s on 32 vCPUs (AMD EPYC).", "PBEsol relaxation of the crystal, in VASP (6 atoms): 101 s on 32 vCPUs (AMD EPYC).", "PBEsol relaxations along the path, in VASP, 2 runs (6 atoms): 728 to 1,210 s each on 32 vCPUs (AMD EPYC, Intel Xeon).", "RPBE relaxation of the crystal, in VASP (6 atoms): 130 s on 32 vCPUs (AMD EPYC).", "RPBE relaxations along the path, in VASP (6 atoms): 992 s on 32 vCPUs (AMD EPYC)."]}